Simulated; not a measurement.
{"property": "energy of a planar fault in a random alloy", "host": "Ag", "host_structure": "fcc", "alloy": "Ag(1−x)Cu(x) at x = 0.083", "fault": "midpoint of the slip by 1/6[1 1 -2] on (1 1 1)", "series": ["The midpoint of the slip by 1/6[1 1 -2] on (1 1 1) in fcc Ag(1−x)Cu(x)", "The midpoint of the slip by 1/6[1 1 -2] on (1 1 1) in fcc Ag with a guest on a twelfth of the sites of Ag"], "definition": "The energy is the excess over the same cell before it slips, for each unit of area. The midpoint lies at or near the top of the slip's barrier. It's the mean over six planes, each slipped in turn, with no atoms changing places, and so with no segregation. The alloy is taken as random, in the host's structure, and needn't be stable so.", "method": "r²SCAN, with plane waves and PAW, in a leaning periodic cell of 72 atoms with no vacuum, and one fault in its 14 Å. The cell is a special quasirandom one of our own making, with as many guests in each plane, annealed so that their pairs, and the changes in those on slipping, are near a random alloy's. Its volume and atoms were relaxed. After each slip the atoms and the cell's height relaxed again, with each atomic plane's centre held sideways. The plane waves faded out smoothly about a cutoff of 450 eV, with Gaussian smearing of 0.2 eV, and energies are taken to zero width. It was relaxed on 3×3×2 k-points, and its energy is on 6×6×4. The DFT code's search for lower electronic states ran on each final structure, on the coarser mesh, and included magnetic ones. PBEsol and RPBE repeated every slip as single points on r²SCAN's structures, at 360 and 360 eV. The structures were scaled by 0.988 for PBEsol and 1.026 for RPBE, which brings the pure host to that functional's own volume. There is no spin–orbit coupling, and no vibration or temperature. r²SCAN took 3 such cells, from different seeds, and the energy is their mean. The other methods took the first alone, and add r²SCAN's change from that to the mean. The details below are the first's.", "known_errors": "The energy of slip hasn't been checked against measurements. Denser k-meshes moved three metallic alloys' energies by about 2 mJ/m² or less, which is up to a third of a small one. Six pure metals in this short cell were within 3 mJ/m² of their own records, which is 16% for Ag. Dilute cells from different seeds can be alike, and then understate the error. ", "fault_energy_mJ_per_m2": {"r2SCAN": 97.2, "PBEsol": 113, "RPBE": 79.7}, "agreement": "The methods agree on the sign. They span 33.3, or 34% of their mean size.", "by_cell_r2SCAN_mJ_per_m2": [97.4, 97.4, 96.9], "by_slip_mJ_per_m2": {"r2SCAN": [96.3, 94.6, 106, 93.2, 96.3, 98.1], "PBEsol": [113, 110, 122, 110, 113, 114], "RPBE": [79.0, 77.5, 86.4, 76.5, 79.2, 80.3]}, "standard_deviation_of_single_slips_r2SCAN_mJ_per_m2": 4.4, "at_the_fault_r2SCAN": {"on_the_coarser_mesh_mJ_per_m2": 112, "expansion_along_the_normal_ang": 0.08, "bonds_across_a_plane": {"Ag–Ag": {"count": 24.7, "mean_ang": 2.917}, "Ag–Cu": {"count": 3.7, "mean_ang": 2.766}, "Cu–Cu": {"count": 0.2, "mean_ang": 2.743}}}, "before_the_slip_r2SCAN": {"a_ang": 4.069, "a_over_the_host's": 0.9912, "bonds_in_the_cell": {"Ag–Ag": {"count": 362.0, "mean_ang": 2.886}, "Ag–Cu": {"count": 68.0, "mean_ang": 2.835}, "Cu–Cu": {"count": 2.0, "mean_ang": 2.826}}, "mean_bader_charges_e": {"Ag": -0.01, "Cu": 0.11}, "cell_ang": [[8.631, -4.983, 0.0], [0.0, 9.967, 0.0], [0.0, 0.0, 14.095]], "atoms_ang": ["Ag 1.440 0.789 1.149", "Ag 2.862 3.348 1.194", "Ag 4.293 0.830 1.142", "Ag 5.777 3.324 1.154", "Ag 7.233 0.893 1.218", "Cu -0.005 8.271 1.213", "Ag 1.392 5.890 1.218", "Ag 2.844 -1.629 1.123", "Ag 4.317 5.835 1.172", "Ag 5.779 -1.647 1.194", "Ag 7.224 -4.198 1.174", "Ag 0.009 3.336 1.175", "Ag 2.858 1.661 3.524", "Ag 4.314 4.156 3.532", "Ag 5.755 1.661 3.524", "Ag 7.239 4.077 3.479", "Cu -0.003 6.644 3.524", "Ag 1.395 -0.905 3.470", "Ag 2.864 6.644 3.524", "Ag 4.314 -0.834 3.515", "Ag 5.784 -3.322 3.524", "Ag 7.239 -0.755 3.569", "Ag 0.012 1.661 3.524", "Ag 1.395 4.227 3.578", "Ag 0.009 -0.014 5.873", "Ag 1.440 2.533 5.899", "Ag 2.862 -0.026 5.854", "Ag 4.293 2.493 5.905", "Ag 5.777 -0.002 5.894", "Ag 7.233 2.429 5.830", "Cu -0.005 5.018 5.835", "Ag 1.392 7.399 5.830", "Ag 2.844 4.951 5.924", "Ag 4.317 -2.512 5.875", "Ag 5.779 4.969 5.854", "Ag 7.224 -2.446 5.874", "Ag 1.459 0.869 8.226", "Cu 2.875 3.312 8.234", "Ag 4.302 0.864 8.235", "Ag 5.730 3.316 8.205", "Ag 7.236 0.831 8.211", "Ag 0.010 8.284 8.259", "Ag 1.419 5.785 8.214", "Ag 2.869 -1.664 8.214", "Ag 4.282 5.769 8.224", "Ag 5.746 -1.659 8.241", "Ag 7.191 -4.153 8.219", "Ag 0.038 3.346 8.181", "Ag 2.876 1.661 10.571", "Ag 4.291 4.126 10.534", "Ag 5.827 1.661 10.571", "Ag 7.218 4.119 10.578", "Cu 0.012 6.644 10.571", "Ag 1.439 -0.838 10.611", "Ag 2.811 6.644 10.571", "Ag 4.291 -0.804 10.608", "Ag 5.727 -3.322 10.571", "Ag 7.218 -0.796 10.564", "Ag -0.017 1.661 10.571", "Ag 1.439 4.161 10.531", "Ag 0.038 -0.024 12.961", "Ag 1.459 2.453 12.916", "Cu 2.875 0.010 12.908", "Ag 4.302 2.459 12.908", "Ag 5.730 0.007 12.938", "Ag 7.236 2.491 12.932", "Ag 0.010 5.005 12.883", "Ag 1.419 7.504 12.929", "Ag 2.869 4.986 12.928", "Ag 4.282 -2.446 12.919", "Ag 5.746 4.981 12.901", "Ag 7.191 -2.492 12.924"]}, "run_times": ["r²SCAN relaxation of the perfect crystal, in the DFT code (1 atoms): 11 s on 8 vCPUs (AMD EPYC).", "r²SCAN relaxation and single point of the perfect alloy, in the DFT code, 3 runs (72 atoms): 672 to 1,804 s each on 16 vCPUs (AMD EPYC, AMD EPYC 9755).", "r²SCAN relaxation and single point of the alloy, slipped on one plane, in the DFT code, 18 runs (72 atoms): 626 to 3,923 s each on 16 vCPUs (AMD EPYC, AMD EPYC 9755, Intel Xeon).", "PBEsol search for the perfect crystal's volume, in the DFT code (1 atoms): 5 s on 8 vCPUs (AMD EPYC).", "PBEsol single points on r²SCAN's structures, in the DFT code, 7 runs (72 atoms): 212 to 437 s each on 16 vCPUs (AMD EPYC, Intel Xeon).", "RPBE search for the perfect crystal's volume, in the DFT code (1 atoms): 6 s on 8 vCPUs (AMD EPYC).", "RPBE single points on r²SCAN's structures, in the DFT code, 7 runs (72 atoms): 264 to 609 s each on 16 vCPUs (AMD EPYC, AMD EPYC 9755, Intel Xeon)."]}